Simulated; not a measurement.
{"series": "Pairs of a vacancy of Al with a defect on a site of As in zinc-blende AlAs, at the charge -2", "what_changes": "the partner", "about": "These values are gathered from the members' own records, and the series may have further members that aren't given here. A pair of members is compared in the methods that have both. The methods disagree on it if two put it in opposite orders, each by more than any stated margin, and it's otherwise too close to tell if one is within that margin. Signs are counted likewise. A percentage is null where the mean size is within the margin. Agreement between methods doesn't show that they're right.", "quantities": [{"quantity": "the relaxation volume with the Fermi level tied to the valence band's edge, in Å³", "methods_and_checks": ["Plane-wave PAW DFT, from supercells' stresses, with each method on its own lattice. Against measurements, and as a share of their mean size, HSE06 missed the volumes of 12 dopants in Si, Ge, GaAs and diamond by 20% on average, the pressure shifts of 16 levels in Si, Ge, GaAs and InP by 19%, and the traceless dipoles of 6 defects in Si and diamond by 26%, with every clear sign right. Most of those levels' shifts are largely the band's own. No other host was checked, and so no oxide or nitride."], "members": [{"member": "O on a site of As", "HSE06": -34.1, "DD-r²SCAN": -32.9, "r²SCAN": -33.3}, {"member": "Te on a site of As", "HSE06": -2.6, "DD-r²SCAN": -0.9, "r²SCAN": -1.2}, {"member": "a vacancy of As", "HSE06": -27.2, "DD-r²SCAN": -25.1, "r²SCAN": -25.6}], "agreement": {"margin": 0.7, "all methods": {"on_each_member's_sign": {"agree": 3, "disagree": 0}, "on_each_pair's_order": {"agree": 3, "disagree": 0}}, "DD-r²SCAN against HSE06": {"on_each_member's_sign": {"agree": 3, "disagree": 0}, "on_each_pair's_order": {"agree": 3, "disagree": 0}, "mean_difference": 1.67, "mean_absolute_difference_as_percent_of_the_mean_size": 7.8, "mean_absolute_difference_in_changes_between_members_as_percent_of_their_mean_size": 2.9}, "r²SCAN against HSE06": {"on_each_member's_sign": {"agree": 3, "disagree": 0}, "on_each_pair's_order": {"agree": 3, "disagree": 0}, "mean_difference": 1.27, "mean_absolute_difference_as_percent_of_the_mean_size": 5.9, "mean_absolute_difference_in_changes_between_members_as_percent_of_their_mean_size": 2.5}}}]}